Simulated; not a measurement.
{"series": "Adsorption of Hf(NMe2)4 on H-ended Ge", "what_changes": "the face", "about": "These values are gathered from the members' own records, and the series may have further members that aren't given here. A pair of members is compared in the methods that have both. The methods disagree on it if two put it in opposite orders, each by more than any stated margin, and it's otherwise too close to tell if one is within that margin. Signs are counted likewise. A percentage is null where the mean size is within the margin. Agreement between methods doesn't show that they're right.", "quantities": [{"quantity": "adsorption energy, in eV", "methods_and_checks": ["Plane-wave PAW DFT, with one adsorbate in a periodic slab's cell. A learned potential proposed the poses, r²SCAN+rVV10 relaxed the best, and the other functionals took its lowest structure, which they relaxed again on metals and left as it was elsewhere, so another form may be lower in them. Each value is for the lowest structure found in which the adsorbate stays whole, counted from the clean slab and the free adsorbate, and is negative for binding. A member that reacted in every start, or in effect in its lowest structure, is missing. Reactions weren't searched for and no barrier was calculated, so a member with no remark on a lower product may be only metastable too. Members can also differ in their cell, as each one's coverage shows, and unlike surfaces in their slab's thickness and in how fully they're ended."], "members": [{"member": "Ge(100)-(2×1), with one H on each dimer atom", "note": "0.8 per nm²; no bond to the surface; its class is unchecked against measurements", "r²SCAN+rVV10": -0.7, "rev-vdW-DF2": -0.6, "RPBE-D3": -0.65, "HSE06-D3": -0.85, "ωB97M-V": -0.81}, {"member": "Ge(110), with one H on each top Ge atom", "note": "0.7 per nm²; no bond to the surface; its class is unchecked against measurements", "r²SCAN+rVV10": -0.58, "rev-vdW-DF2": -0.54, "RPBE-D3": -0.58, "HSE06-D3": -0.73, "ωB97M-V": -0.68}, {"member": "Ge(111), with one H on each top Ge atom", "note": "0.8 per nm²; no bond to the surface; its class is unchecked against measurements", "r²SCAN+rVV10": -0.6, "rev-vdW-DF2": -0.53, "RPBE-D3": -0.6, "HSE06-D3": -0.78, "ωB97M-V": -0.73}], "agreement": {"margin": 0.05, "all methods": {"on_each_member's_sign": {"agree": 3, "disagree": 0}, "on_each_pair's_order": {"agree": 1, "disagree": 0, "too_close_to_tell": 2}}, "rev-vdW-DF2 against r²SCAN+rVV10": {"on_each_member's_sign": {"agree": 3, "disagree": 0}, "on_each_pair's_order": {"agree": 2, "disagree": 0, "too_close_to_tell": 1}, "mean_difference": 0.07, "mean_absolute_difference_as_percent_of_the_mean_size": 11.2, "mean_absolute_difference_in_changes_between_members_as_percent_of_their_mean_size": 50.0}, "RPBE-D3 against r²SCAN+rVV10": {"on_each_member's_sign": {"agree": 3, "disagree": 0}, "on_each_pair's_order": {"agree": 1, "disagree": 0, "too_close_to_tell": 2}, "mean_difference": 0.0167, "mean_absolute_difference_as_percent_of_the_mean_size": 2.7, "mean_absolute_difference_in_changes_between_members_as_percent_of_their_mean_size": 41.7}, "HSE06-D3 against r²SCAN+rVV10": {"on_each_member's_sign": {"agree": 3, "disagree": 0}, "on_each_pair's_order": {"agree": 2, "disagree": 0, "too_close_to_tell": 1}, "mean_difference": -0.16, "mean_absolute_difference_as_percent_of_the_mean_size": 25.5, "mean_absolute_difference_in_changes_between_members_as_percent_of_their_mean_size": 25.0}, "ωB97M-V against r²SCAN+rVV10": {"on_each_member's_sign": {"agree": 3, "disagree": 0}, "on_each_pair's_order": {"agree": 2, "disagree": 0, "too_close_to_tell": 1}, "mean_difference": -0.113, "mean_absolute_difference_as_percent_of_the_mean_size": 18.1, "mean_absolute_difference_in_changes_between_members_as_percent_of_their_mean_size": 25.0}}}]}